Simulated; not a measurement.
{"series": "Wet etching by F⁻, with 4 further water molecules: Si(OH)₃ bound to SiH₃ through a bridge", "what_changes": "the bridge", "about": "These values are gathered from the members' own records, and the series may have further members that aren't given here. A pair of members is compared in the methods that have both. The methods disagree on it if two put it in opposite orders, each by more than any stated margin, and it's otherwise too close to tell if one is within that margin. Signs are counted likewise. A percentage is null where the mean size is within the margin. Agreement between methods doesn't show that they're right.", "quantities": [{"quantity": "the free-energy barrier at 25 °C, in kJ/mol, as the largest rise from the separate reactants, their complex or an intermediate", "methods_and_checks": ["Each cluster is a free molecule, whose name gives the bond that breaks after a dash, or as atoms 1 and 2 of its SMILES, and one step's rate isn't a film's etch rate. The functionals' values are def2-TZVPD single points by PySCF 2.15.1, in SMD water unless another continuum is named, on B3LYP-D4's structures, which a learned potential proposed, and with B3LYP-D4's vibrations. Any CCSD(T) is Psi4 1.11's DLPNO, with MP2's correction to the basis limit and ωB97M-V's solvation. The separate reactants are the cluster alone, and the etchant with its waters, each at 1 mol/L but for water, which is pure. Every method's barrier is along the path whose top is the lowest found by ωB97M-V, though it may start from a minimum beside that path, and every method's highest free energy is on that same path, which needn't be the lowest by the other methods. These calculations missed their check against measurements. ωB97M-V's barriers are 13 kJ/mol (17%) off on average for molecules in water, and order 49 of 53 clearly different pairs rightly, but its differences are about as far off as the measured ones are large. Against films' etch rates it's 27 kJ/mol (30%) off for Si, Ge and their compounds, and 44 (54%) too low for metals' oxides. It orders only 24 of 35 clear pairs of films rightly, and wrongly makes nitride faster than silica in dilute HF, and Ge slower than Si in H₂O₂."], "members": [{"member": "Si(OH)₃–OSiH₃", "note": "Associative.", "ωB97M-V": 73.2, "PBE0-D3(BJ)": 72.5, "r²SCAN-D4": 61.5, "LC-ωPBE-D3(BJ)": 84.6, "CCSD(T)": 78.3, "ωB97M-V in C-PCM": 64.2}, {"member": "Si(OH)₃–NHSiH₃", "note": "Associative.", "ωB97M-V": 76.2, "PBE0-D3(BJ)": 70.4, "r²SCAN-D4": 57.6, "LC-ωPBE-D3(BJ)": 80.4, "ωB97M-V in C-PCM": 67.7}, {"member": "Si(OH)₃–CH₂SiH₃", "note": "Associative.", "ωB97M-V": 153.9, "PBE0-D3(BJ)": 151.5, "r²SCAN-D4": 140.8, "LC-ωPBE-D3(BJ)": 174.2, "ωB97M-V in C-PCM": 140.8}], "agreement": {"margin": 4.0, "all methods": {"on_each_member's_sign": {"agree": 3, "disagree": 0}, "on_each_pair's_order": {"agree": 2, "disagree": 0, "too_close_to_tell": 1}}, "PBE0-D3(BJ) against ωB97M-V": {"on_each_member's_sign": {"agree": 3, "disagree": 0}, "on_each_pair's_order": {"agree": 2, "disagree": 0, "too_close_to_tell": 1}, "mean_difference": -2.97, "mean_absolute_difference_as_percent_of_the_mean_size": 2.9, "mean_absolute_difference_in_changes_between_members_as_percent_of_their_mean_size": 6.3}, "r²SCAN-D4 against ωB97M-V": {"on_each_member's_sign": {"agree": 3, "disagree": 0}, "on_each_pair's_order": {"agree": 2, "disagree": 0, "too_close_to_tell": 1}, "mean_difference": -14.5, "mean_absolute_difference_as_percent_of_the_mean_size": 14.3, "mean_absolute_difference_in_changes_between_members_as_percent_of_their_mean_size": 8.6}, "LC-ωPBE-D3(BJ) against ωB97M-V": {"on_each_member's_sign": {"agree": 3, "disagree": 0}, "on_each_pair's_order": {"agree": 2, "disagree": 0, "too_close_to_tell": 1}, "mean_difference": 12.0, "mean_absolute_difference_as_percent_of_the_mean_size": 11.8, "mean_absolute_difference_in_changes_between_members_as_percent_of_their_mean_size": 20.0}, "ωB97M-V in C-PCM against ωB97M-V": {"on_each_member's_sign": {"agree": 3, "disagree": 0}, "on_each_pair's_order": {"agree": 2, "disagree": 0, "too_close_to_tell": 1}, "mean_difference": -10.2, "mean_absolute_difference_as_percent_of_the_mean_size": 10.1, "mean_absolute_difference_in_changes_between_members_as_percent_of_their_mean_size": 5.7}}}, {"quantity": "the path's highest free energy above the separate reactants at 25 °C, in kJ/mol", "methods_and_checks": ["Each cluster is a free molecule, whose name gives the bond that breaks after a dash, or as atoms 1 and 2 of its SMILES, and one step's rate isn't a film's etch rate. The functionals' values are def2-TZVPD single points by PySCF 2.15.1, in SMD water unless another continuum is named, on B3LYP-D4's structures, which a learned potential proposed, and with B3LYP-D4's vibrations. Any CCSD(T) is Psi4 1.11's DLPNO, with MP2's correction to the basis limit and ωB97M-V's solvation. The separate reactants are the cluster alone, and the etchant with its waters, each at 1 mol/L but for water, which is pure. Every method's barrier is along the path whose top is the lowest found by ωB97M-V, though it may start from a minimum beside that path, and every method's highest free energy is on that same path, which needn't be the lowest by the other methods. These calculations missed their check against measurements. ωB97M-V's barriers are 13 kJ/mol (17%) off on average for molecules in water, and order 49 of 53 clearly different pairs rightly, but its differences are about as far off as the measured ones are large. Against films' etch rates it's 27 kJ/mol (30%) off for Si, Ge and their compounds, and 44 (54%) too low for metals' oxides. It orders only 24 of 35 clear pairs of films rightly, and wrongly makes nitride faster than silica in dilute HF, and Ge slower than Si in H₂O₂."], "members": [{"member": "Si(OH)₃–OSiH₃", "ωB97M-V": 73.2, "PBE0-D3(BJ)": 72.5, "r²SCAN-D4": 61.5, "LC-ωPBE-D3(BJ)": 84.6, "CCSD(T)": 78.3, "ωB97M-V in C-PCM": 64.2}, {"member": "Si(OH)₃–NHSiH₃", "ωB97M-V": 76.2, "PBE0-D3(BJ)": 70.4, "r²SCAN-D4": 57.6, "LC-ωPBE-D3(BJ)": 80.4, "ωB97M-V in C-PCM": 67.7}, {"member": "Si(OH)₃–CH₂SiH₃", "ωB97M-V": 153.9, "PBE0-D3(BJ)": 151.5, "r²SCAN-D4": 140.8, "LC-ωPBE-D3(BJ)": 174.2, "ωB97M-V in C-PCM": 140.8}], "agreement": {"margin": 4.0, "all methods": {"on_each_member's_sign": {"agree": 3, "disagree": 0}, "on_each_pair's_order": {"agree": 2, "disagree": 0, "too_close_to_tell": 1}}, "PBE0-D3(BJ) against ωB97M-V": {"on_each_member's_sign": {"agree": 3, "disagree": 0}, "on_each_pair's_order": {"agree": 2, "disagree": 0, "too_close_to_tell": 1}, "mean_difference": -2.97, "mean_absolute_difference_as_percent_of_the_mean_size": 2.9, "mean_absolute_difference_in_changes_between_members_as_percent_of_their_mean_size": 6.3}, "r²SCAN-D4 against ωB97M-V": {"on_each_member's_sign": {"agree": 3, "disagree": 0}, "on_each_pair's_order": {"agree": 2, "disagree": 0, "too_close_to_tell": 1}, "mean_difference": -14.5, "mean_absolute_difference_as_percent_of_the_mean_size": 14.3, "mean_absolute_difference_in_changes_between_members_as_percent_of_their_mean_size": 8.6}, "LC-ωPBE-D3(BJ) against ωB97M-V": {"on_each_member's_sign": {"agree": 3, "disagree": 0}, "on_each_pair's_order": {"agree": 2, "disagree": 0, "too_close_to_tell": 1}, "mean_difference": 12.0, "mean_absolute_difference_as_percent_of_the_mean_size": 11.8, "mean_absolute_difference_in_changes_between_members_as_percent_of_their_mean_size": 20.0}, "ωB97M-V in C-PCM against ωB97M-V": {"on_each_member's_sign": {"agree": 3, "disagree": 0}, "on_each_pair's_order": {"agree": 2, "disagree": 0, "too_close_to_tell": 1}, "mean_difference": -10.2, "mean_absolute_difference_as_percent_of_the_mean_size": 10.1, "mean_absolute_difference_in_changes_between_members_as_percent_of_their_mean_size": 5.7}}}]}